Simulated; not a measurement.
{"material": "Fd-3m ZnAl₂S₄(110) on Pnma YAlO₃(100)", "family": "junctions of semiconductors and insulators", "design": {"substrate": "YAlO3", "film": "ZnAl2S4", "fit": 1}, "method": "One abrupt interface between two stoichiometric slabs in vacuum, at 0 K, with the film strained to the substrate. Indices are on the axes of each space group's standard setting. Each crystal was relaxed beforehand in r²SCAN+rVV10 in VASP. The learned potential PET-MAD ranked its faces and endings, and with D3 chose the arrangement, and but for magnetic metals and some other magnets set the film's thinning and inner displacements and each slab's far face, which DFT holds as they are. r²SCAN+rVV10 in our DFT code (PAW, 480 eV, dipole correction) relaxed up to 6 Å on each side of the interface, and the same atoms of each slab alone, for up to three pairs of endings. The values are those of the pair with the highest work of separation less the cost of its two cuts, which is the potential's less what the bare slabs gain in DFT. Band edges are those of the unstrained bulk crystals in HSE06, plus any spin–orbit shift from r²SCAN in VASP, lined up by the atoms' potentials in each slab's middle, and followed to the interface along any field there.", "check_against_measurements": {"summary": "The valence offsets were compared with published measurements on 103 pairs, whatever face was measured, and the conduction offsets on 40, many of them derived from measured gaps. They were 0.91 and 0.93 eV off (root mean square). Half of the valence offsets were within 0.38 eV, but 19 missed by over 1 eV, and the worst by 3.9 eV. Sorted afterwards, those with a face that is said to be made neutral by a partly filled plane, or with a warning of a field, did no better than predicting no change, and those with a gap of over 6 eV were about 1.2 eV off. The work and the dipole are unchecked. About a fifth of the library was added after this comparison: most of its magnets, ordered alloys and semimetals, every crystal of over 24 atoms, and those with Pr, Nd or a noble gas.", "properties": {"valence offset": {"bar": "missed, with a mean error in a change of 0.92 eV, against a bar of 0.35 and 1.76 for predicting no change", "least_change_taken_as_resolved": "0.95 eV"}, "conduction offset": {"bar": "missed, with a mean error in a change of 0.70 eV, against a bar of 0.35 and 1.42 for predicting no change", "least_change_taken_as_resolved": "0.95 eV"}}}, "known_limit": "Our DFT code often warns that a k-mesh, which is shifted off Γ, lacks the crystal's symmetry. For 107 bulk crystals with that warning, the HSE06 gaps were within 0.1 eV of VASP's. Its effect on the slabs is untested.", "warnings": ["Nothing tests how far the two crystals would react in time, or whether this interface could be grown. Other faces, endings or oxygen contents can give very different values."], "caution": "Some of these results are doubtful; see the notes after them.", "substrate": {"formula": "YAlO3", "space_group": "Pnma", "lattice_lengths_A": [5.308, 7.359, 5.168], "face": "(100)", "cells_in_the_ending": 1, "outer_planes_before_relaxing": "O₂, YAl₂O at 1.0 Å, YO at 1.3 Å, O₂ at 2.2 Å", "on_the_relaxed_bare_face": "each element's outermost atom lies at a depth of 0.0 Å for O, 0.6 Å for Y and 1.0 Å for Al", "hse06_gap_eV": 7.36, "r2scan_rvv10_gap_without_spin_orbit_coupling_eV": 6.24, "spin_orbit_coupling_included": true, "bare_ionisation_energy_eV": 7.95, "bare_electron_affinity_eV": 0.59}, "film": {"formula": "ZnAl2S4", "space_group": "Fd-3m", "lattice_lengths_A": [9.982, 9.982, 9.982], "face": "(110)", "cells_in_the_ending": 1, "outer_planes_before_relaxing": "AlS₂, Zn₂Al₂S₄ at 1.9 Å (the cut goes through a plane of Al₂S₄, and leaves it partly filled, with AlS₂)", "on_the_relaxed_bare_face": "each element's outermost atom lies at a depth of 0.0 Å for S, 0.7 Å for Al and 1.7 Å for Zn", "note": "The lattice lengths are the unstrained crystal's, and the bare levels the strained film's.", "hse06_gap_eV": 3.41, "r2scan_rvv10_gap_without_spin_orbit_coupling_eV": 2.87, "spin_orbit_coupling_included": true, "bare_ionisation_energy_eV": 7.57, "bare_electron_affinity_eV": 4.16}, "fit": "1 cell of ZnAl₂S₄(110) on 2 of YAlO₃(100), with [1-10] along [010], in 76.1 Å² and 224 atoms; the film is strained by +4.3% and +3.5% in the plane and −1.9% along its normal", "values": {"valence_offset_eV": 1.07, "conduction_offset_eV": -2.87, "work_of_separation_J_per_m2": 1.12, "shortest_distance_across_A": 1.73, "interface_dipole_eV": 0.69, "alignment": "straddling (type I), with the lower conduction edge in ZnAl₂S₄ and the higher valence edge in ZnAl₂S₄"}, "standard_errors": {}, "definitions": {"valence_offset_eV": "The film's valence edge less the substrate's.", "conduction_offset_eV": "The film's conduction edge less the substrate's.", "work_of_separation_J_per_m2": "The energy to part the interface into two relaxed slabs, with the film still strained.", "shortest_distance_across_A": "The shortest distance between an atom of the substrate and one of the film.", "interface_dipole_eV": "How far joining raises the film's levels against the substrate's, from where a common vacuum level puts them."}, "search": ["the learned potential PET-MAD, with D3's dispersion, relaxed 32 placings, and has a work of separation of 1.14 J/m² for this one", "YAlO₃ ends, before relaxing and in one cell of its face, in O₂, YAl₂O at 1.0 Å, YO at 1.3 Å, O₂ at 2.2 Å", "ZnAl₂S₄ ends, before relaxing and in one cell of its face, in AlS₂, Zn₂Al₂S₄ at 1.9 Å (the cut goes through a plane of Al₂S₄, and leaves it partly filled, with AlS₂)"], "other_endings": [], "bonding": "shortest distance across 1.73 Å (Al–O, the film's atom first); contacts within 1.17 times their covalent radii and 0.7 Å of both atoms' shortest: Al–O 1.3 per nm² at 1.73 Å, Zn–O 1.3 per nm² at 2.01 Å, S–Y 3.9 per nm² at 2.81–3.33 Å", "structure": {"cell_A": [[0.0, 7.359, 0.0], [-10.336, 0.0, 0.0], [0.0, 0.0, 53.76]], "symbols": "O O Y O Al Al O Y O O O O Y O Al Al O Y O O O O Y O Al Al O Y O O O O Y O Al Al O Y O O O O Y O Al Al O Y O O O O Y O Al Al O Y O O O O Y O Al Al O Y O O O O Y O Al Al O Y O O O O Y O Al Al O Y O O O O Y O Al Al O Y O O O O Y O Al Al O Y O O O O Y O Al Al O Y O O O O Y O Al Al O Y O O O O Y O Al Al O Y O O S Al S Zn Zn Al Al S S S S S S Al Al S S Zn Zn Al Al S S S S S S Al Al S S Zn Zn Al Al S S S S S S Al Al S S Zn Zn Al Al S S S S S S Al Al S S Zn Zn Al Al S S S S S S Al Al S S Zn Zn Al Al S S S S S Al S", "substrate_atoms": 140, "positions_from_the_learned_potential_A": [[-1.65, 3.56, 6.8], [-1.65, 0.12, 6.8], [-2.44, 5.52, 7.46], [-4.74, 1.84, 7.52], [-5.29, 0.09, 7.81], [-5.29, 3.59, 7.8], [-0.22, 5.52, 7.73], [-2.55, 1.84, 7.88], [-3.67, 3.98, 8.76], [-3.67, 7.06, 8.76], [-1.04, 3.37, 9.36], [-1.04, 0.31, 9.36], [-5.05, 5.52, 10.07], [-3.02, 1.84, 10.25], [-2.59, 0.02, 10.36], [-2.59, 3.66, 10.36], [-2.16, 5.52, 10.44], [-0.05, 1.84, 10.69], [-4.09, 4.01, 11.48], [-4.09, 7.03, 11.48], [-1.52, 3.36, 11.94], [-1.52, 0.32, 11.94], [-2.64, 5.52, 12.77], [-4.74, 1.84, 12.93], [-5.17, 0.0, 13.04], [-5.17, 3.68, 13.04], [-0.43, 5.52, 13.15], [-2.52, 1.84, 13.32], [-3.65, 4.0, 14.14], [-3.65, 7.04, 14.14], [-1.07, 3.36, 14.6], [-1.07, 0.32, 14.6], [-5.11, 5.52, 15.42], [-3.01, 1.84, 15.58], [-2.58, 0.0, 15.7], [-2.58, 3.68, 15.7], [-2.15, 5.52, 15.81], [-0.06, 1.84, 15.97], [-4.1, 4.0, 16.79], [-4.1, 7.04, 16.79], [-1.52, 3.36, 17.25], [-1.52, 0.32, 17.25], [-2.64, 5.52, 18.07], [-4.74, 1.84, 18.24], [-5.17, 0.0, 18.35], [-5.17, 3.68, 18.35], [-0.43, 5.52, 18.46], [-2.52, 1.84, 18.63], [-3.63, 4.0, 19.41], [-3.64, 7.04, 19.43], [-1.07, 3.34, 19.9], [-1.08, 0.33, 19.9], [-5.13, 5.52, 20.7], [-3.03, 1.84, 20.92], [-2.59, 0.0, 21.02], [-2.58, 3.68, 20.98], [-2.15, 5.52, 21.1], [-0.04, 1.82, 21.29], [-4.11, 4.0, 22.01], [-4.14, 7.03, 22.05], [-1.5, 3.39, 22.59], [-1.54, 0.3, 22.61], [-2.58, 5.48, 23.39], [-4.82, 1.84, 23.62], [-5.14, 7.27, 23.58], [-5.04, 3.77, 23.56], [-0.41, 5.48, 23.74], [-2.6, 1.92, 23.88], [-3.49, 3.86, 24.58], [-3.62, 7.15, 24.6], [-6.82, 3.56, 6.8], [-6.82, 0.12, 6.8], [-7.61, 5.52, 7.46], [-9.91, 1.84, 7.52], [-0.12, 0.09, 7.81], [-0.12, 3.59, 7.8], [-5.38, 5.52, 7.73], [-7.72, 1.84, 7.88], [-8.83, 3.98, 8.76], [-8.83, 7.06, 8.76], [-6.21, 3.37, 9.36], [-6.2, 0.31, 9.36], [-10.22, 5.52, 10.07], [-8.18, 1.84, 10.25], [-7.76, 0.02, 10.36], [-7.76, 3.66, 10.36], [-7.33, 5.52, 10.44], [-5.22, 1.84, 10.69], [-9.26, 4.01, 11.48], [-9.26, 7.03, 11.48], [-6.69, 3.36, 11.94], [-6.69, 0.32, 11.94], [-7.81, 5.52, 12.77], [-9.91, 1.84, 12.93], [0.0, 0.0, 13.04], [0.0, 3.68, 13.04], [-5.6, 5.52, 13.15], [-7.69, 1.84, 13.32], [-8.82, 4.0, 14.14], [-8.82, 7.04, 14.14], [-6.23, 3.36, 14.6], [-6.23, 0.32, 14.6], [-10.28, 5.52, 15.42], [-8.18, 1.84, 15.58], [-7.75, 0.0, 15.7], [-7.75, 3.68, 15.7], [-7.32, 5.52, 15.81], [-5.23, 1.84, 15.97], [-9.27, 4.0, 16.79], [-9.27, 7.04, 16.79], [-6.69, 3.36, 17.25], [-6.69, 0.32, 17.25], [-7.81, 5.52, 18.07], [-9.91, 1.84, 18.24], [0.0, 0.0, 18.35], [0.0, 3.68, 18.35], [-5.6, 5.52, 18.46], [-7.69, 1.84, 18.63], [-8.79, 4.0, 19.41], [-8.81, 7.04, 19.43], [-6.22, 3.37, 19.92], [-6.23, 0.31, 19.93], [-10.27, 5.53, 20.71], [-8.14, 1.84, 20.88], [-7.76, 7.35, 21.05], [-7.73, 3.69, 21.05], [-7.32, 5.53, 21.17], [-5.3, 1.84, 21.34], [-9.29, 3.98, 21.97], [-9.33, 7.08, 22.03], [-6.67, 3.32, 22.66], [-6.71, 0.34, 22.68], [-7.83, 5.54, 23.53], [-10.04, 1.88, 23.56], [-10.29, 7.3, 23.66], [-10.16, 3.75, 23.53], [-5.62, 5.5, 23.83], [-7.88, 1.81, 24.21], [-8.69, 3.83, 24.57], [-8.77, 7.21, 24.61], [-6.62, 3.89, 46.96], [-8.64, 3.89, 46.19], [-0.7, 3.89, 46.52], [-5.06, 3.89, 45.22], [-7.88, 0.21, 44.4], [-1.25, 2.33, 44.77], [-1.25, 5.45, 44.77], [-9.05, 5.67, 44.78], [-3.48, 5.78, 45.07], [-9.06, 2.11, 44.79], [-3.48, 2.0, 45.07], [-0.94, 3.89, 43.08], [-1.2, 0.21, 43.51], [-3.63, 0.21, 43.54], [-8.78, 3.89, 43.06], [-6.37, 3.89, 43.11], [-6.07, 0.21, 43.13], [-10.17, 0.21, 41.53], [-2.59, 3.89, 41.35], [-6.18, 5.71, 41.48], [-6.18, 2.07, 41.48], [-3.78, 1.88, 41.52], [-8.7, 2.15, 41.43], [-3.78, 5.9, 41.52], [-8.7, 5.63, 41.43], [-6.14, 0.21, 39.87], [-6.36, 3.89, 39.87], [-8.83, 3.89, 39.75], [-3.67, 0.21, 39.75], [-1.19, 0.21, 39.64], [-0.97, 3.89, 39.63], [-4.92, 3.9, 38.02], [-7.58, 0.21, 38.02], [-1.08, 2.05, 38.02], [-1.08, 5.73, 38.02], [-8.96, 5.59, 38.02], [-3.54, 5.87, 38.02], [-8.95, 2.19, 38.02], [-3.55, 1.92, 38.02], [-0.97, 3.89, 36.41], [-1.19, 0.21, 36.41], [-3.67, 0.21, 36.29], [-8.84, 3.89, 36.29], [-6.36, 3.89, 36.17], [-6.14, 0.21, 36.17], [-10.09, 0.22, 34.56], [-2.41, 3.89, 34.56], [-6.25, 5.73, 34.56], [-6.25, 2.05, 34.56], [-3.79, 1.91, 34.56], [-8.71, 2.19, 34.56], [-3.78, 5.87, 34.56], [-8.72, 5.6, 34.56], [-6.14, 0.21, 32.95], [-6.36, 3.89, 32.95], [-8.83, 3.89, 32.83], [-3.67, 0.21, 32.83], [-1.19, 0.21, 32.71], [-0.97, 3.89, 32.71], [-4.96, 3.9, 31.09], [-7.75, 0.21, 31.26], [-1.04, 2.04, 31.1], [-1.04, 5.74, 31.11], [-8.96, 5.55, 31.07], [-3.52, 5.84, 31.14], [-8.96, 2.22, 31.05], [-3.53, 1.94, 31.12], [-0.94, 3.88, 29.44], [-1.18, 0.2, 29.48], [-3.59, 0.2, 29.48], [-8.82, 3.91, 29.15], [-6.33, 3.91, 29.13], [-6.1, 0.19, 29.53], [-9.93, 0.24, 27.56], [-2.72, 3.82, 28.07], [-6.49, 6.01, 27.85], [-6.37, 1.82, 27.92], [-3.89, 1.9, 27.7], [-8.59, 2.18, 27.53], [-3.9, 5.77, 27.77], [-8.69, 5.61, 27.55], [-6.11, 0.26, 26.18], [-3.4, 0.04, 26.29], [-1.22, 0.55, 25.94]], "relaxed_positions_A": [[-1.65, 3.56, 6.8], [-1.65, 0.12, 6.8], [-2.44, 5.52, 7.46], [-4.74, 1.84, 7.52], [-5.29, 0.09, 7.81], [-5.29, 3.59, 7.8], [-0.22, 5.52, 7.73], [-2.55, 1.84, 7.88], [-3.67, 3.98, 8.76], [-3.67, 7.06, 8.76], [-1.04, 3.37, 9.36], [-1.04, 0.31, 9.36], [-5.05, 5.52, 10.07], [-3.02, 1.84, 10.25], [-2.59, 0.02, 10.36], [-2.59, 3.66, 10.36], [-2.16, 5.52, 10.44], [-0.05, 1.84, 10.69], [-4.09, 4.01, 11.48], [-4.09, 7.03, 11.48], [-1.52, 3.36, 11.94], [-1.52, 0.32, 11.94], [-2.64, 5.52, 12.77], [-4.74, 1.84, 12.93], [-5.17, 0.0, 13.04], [-5.17, 3.68, 13.04], [-0.43, 5.52, 13.15], [-2.52, 1.84, 13.32], [-3.65, 4.0, 14.14], [-3.65, 7.04, 14.14], [-1.07, 3.36, 14.6], [-1.07, 0.32, 14.6], [-5.11, 5.52, 15.42], [-3.01, 1.84, 15.58], [-2.58, 0.0, 15.7], [-2.58, 3.68, 15.7], [-2.15, 5.52, 15.81], [-0.06, 1.84, 15.97], [-4.1, 4.0, 16.79], [-4.1, 7.04, 16.79], [-1.52, 3.36, 17.25], [-1.52, 0.32, 17.25], [-2.64, 5.52, 18.07], [-4.74, 1.84, 18.24], [-5.17, 0.0, 18.35], [-5.17, 3.68, 18.35], [-0.43, 5.52, 18.46], [-2.52, 1.84, 18.63], [-3.64, 4.0, 19.42], [-3.65, 7.04, 19.44], [-1.07, 3.35, 19.91], [-1.08, 0.33, 19.91], [-5.12, 5.53, 20.7], [-3.03, 1.85, 20.94], [-2.6, 0.0, 21.01], [-2.58, 3.69, 20.98], [-2.16, 5.52, 21.11], [-0.04, 1.83, 21.29], [-4.11, 3.99, 22.02], [-4.15, 7.05, 22.06], [-1.5, 3.4, 22.61], [-1.53, 0.31, 22.6], [-2.58, 5.48, 23.41], [-4.87, 1.85, 23.64], [-5.15, 7.27, 23.6], [-5.04, 3.77, 23.57], [-0.42, 5.5, 23.78], [-2.63, 1.92, 23.86], [-3.51, 3.86, 24.58], [-3.61, 7.16, 24.59], [-6.82, 3.56, 6.8], [-6.82, 0.12, 6.8], [-7.61, 5.52, 7.46], [-9.91, 1.84, 7.52], [-0.12, 0.09, 7.81], [-0.12, 3.59, 7.8], [-5.38, 5.52, 7.73], [-7.72, 1.84, 7.88], [-8.83, 3.98, 8.76], [-8.83, 7.06, 8.76], [-6.21, 3.37, 9.36], [-6.2, 0.31, 9.36], [-10.22, 5.52, 10.07], [-8.18, 1.84, 10.25], [-7.76, 0.02, 10.36], [-7.76, 3.66, 10.36], [-7.33, 5.52, 10.44], [-5.22, 1.84, 10.69], [-9.26, 4.01, 11.48], [-9.26, 7.03, 11.48], [-6.69, 3.36, 11.94], [-6.69, 0.32, 11.94], [-7.81, 5.52, 12.77], [-9.91, 1.84, 12.93], [0.0, 0.0, 13.04], [0.0, 3.68, 13.04], [-5.6, 5.52, 13.15], [-7.69, 1.84, 13.32], [-8.82, 4.0, 14.14], [-8.82, 7.04, 14.14], [-6.23, 3.36, 14.6], [-6.23, 0.32, 14.6], [-10.28, 5.52, 15.42], [-8.18, 1.84, 15.58], [-7.75, 0.0, 15.7], [-7.75, 3.68, 15.7], [-7.32, 5.52, 15.81], [-5.23, 1.84, 15.97], [-9.27, 4.0, 16.79], [-9.27, 7.04, 16.79], [-6.69, 3.36, 17.25], [-6.69, 0.32, 17.25], [-7.81, 5.52, 18.07], [-9.91, 1.84, 18.24], [0.0, 0.0, 18.35], [0.0, 3.68, 18.35], [-5.6, 5.52, 18.46], [-7.69, 1.84, 18.63], [-8.8, 4.0, 19.43], [-8.82, 7.04, 19.45], [-6.22, 3.38, 19.93], [-6.23, 0.31, 19.94], [-10.28, 5.54, 20.71], [-8.15, 1.84, 20.9], [-7.76, 7.36, 21.06], [-7.74, 3.7, 21.04], [-7.31, 5.53, 21.18], [-5.3, 1.84, 21.34], [-9.29, 4.0, 21.98], [-9.3, 7.06, 22.09], [-6.68, 3.35, 22.67], [-6.74, 0.33, 22.71], [-7.82, 5.55, 23.52], [-10.01, 1.88, 23.55], [-10.33, 7.32, 23.66], [-10.18, 3.77, 23.53], [-5.63, 5.49, 23.82], [-7.85, 1.88, 24.19], [-8.7, 3.85, 24.56], [-8.84, 7.24, 24.73], [-6.64, 3.83, 46.98], [-8.66, 3.82, 46.21], [-0.72, 3.83, 46.54], [-5.08, 3.82, 45.24], [-7.9, 0.15, 44.42], [-1.26, 2.27, 44.78], [-1.26, 5.38, 44.79], [-9.07, 5.61, 44.8], [-3.5, 5.71, 45.09], [-9.07, 2.04, 44.81], [-3.5, 1.94, 45.09], [-0.96, 3.83, 43.1], [-1.21, 0.15, 43.52], [-3.65, 0.15, 43.56], [-8.8, 3.83, 43.08], [-6.39, 3.82, 43.13], [-6.08, 0.14, 43.14], [-10.18, 0.15, 41.55], [-2.6, 3.83, 41.37], [-6.2, 5.65, 41.5], [-6.2, 2.01, 41.5], [-3.8, 1.81, 41.53], [-8.71, 2.09, 41.45], [-3.8, 5.84, 41.53], [-8.71, 5.57, 41.45], [-6.16, 0.15, 39.89], [-6.37, 3.83, 39.89], [-8.85, 3.83, 39.77], [-3.68, 0.15, 39.77], [-1.21, 0.15, 39.65], [-0.99, 3.83, 39.65], [-4.94, 3.83, 38.04], [-7.6, 0.15, 38.04], [-1.1, 1.99, 38.04], [-1.1, 5.67, 38.04], [-8.97, 5.52, 38.04], [-3.56, 5.81, 38.04], [-8.97, 2.12, 38.04], [-3.56, 1.85, 38.04], [-0.99, 3.83, 36.43], [-1.21, 0.15, 36.43], [-3.68, 0.15, 36.31], [-8.85, 3.83, 36.31], [-6.37, 3.83, 36.19], [-6.15, 0.15, 36.19], [-10.1, 0.15, 34.58], [-2.43, 3.83, 34.58], [-6.27, 5.67, 34.58], [-6.27, 1.99, 34.58], [-3.8, 1.85, 34.58], [-8.72, 2.13, 34.58], [-3.8, 5.8, 34.58], [-8.73, 5.53, 34.58], [-6.16, 0.15, 32.97], [-6.37, 3.83, 32.97], [-8.85, 3.83, 32.85], [-3.68, 0.15, 32.85], [-1.21, 0.15, 32.73], [-0.99, 3.83, 32.73], [-4.95, 3.83, 31.13], [-7.75, 0.14, 31.23], [-1.07, 1.94, 31.09], [-1.06, 5.71, 31.1], [-8.97, 5.48, 31.07], [-3.54, 5.77, 31.17], [-8.97, 2.16, 31.05], [-3.55, 1.89, 31.15], [-0.94, 3.82, 29.44], [-1.23, 0.13, 29.49], [-3.57, 0.14, 29.54], [-8.81, 3.81, 29.16], [-6.32, 3.83, 29.19], [-6.07, 0.13, 29.53], [-9.43, 0.07, 26.64], [-2.69, 3.76, 28.06], [-6.37, 5.9, 27.88], [-6.31, 1.76, 27.93], [-3.9, 1.87, 27.7], [-8.48, 2.12, 27.45], [-3.88, 5.71, 27.75], [-8.54, 5.49, 27.53], [-6.06, 0.19, 26.17], [-3.45, 0.03, 26.3], [-1.26, 0.64, 25.95]], "largest_force_eV_per_A": 0.076}, "notes_on_the_results": {"warnings": ["In the slab of ZnAl₂S₄, the elements' potentials have shifted from the bulk's by amounts that differ by 0.26 eV, and their mean places its edges.", "ZnAl₂S₄'s bare levels, and so the dipole, are those of its partly filled plane, and may be far from a real surface's. So may the line-up, where the crystals hardly bond.", "The joined cell has rearranged, moving an atom of Zn in ZnAl₂S₄ by 1.2 Å, and another search could end elsewhere."]}, "run_times": ["structure search with the learned potential PET-MAD and D3 (224 atoms): 431 s on 16 vCPUs (Intel Xeon).", "r²SCAN+rVV10 potentials and edges of a bulk crystal in our DFT code, 2 runs (14 to 20 atoms): 11 s each on 16 vCPUs (AMD EPYC, Intel Xeon).", "HSE06 band edges of a bulk crystal in our DFT code, 2 runs (14 to 20 atoms): 8 to 12 s each on 16 vCPUs (AMD EPYC).", "r²SCAN+rVV10 relaxation of a slab in our DFT code, 3 runs (84 to 224 atoms): 48 to 647 s each on 16 vCPUs (Intel Xeon).", "r²SCAN+rVV10 single point of a slab in our DFT code, 3 runs (84 to 224 atoms): 28 to 208 s each on 16 vCPUs (AMD EPYC, Intel Xeon)."]}